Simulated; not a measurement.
{"property": "local vibrational modes of a defect", "host": "Hf₀.₅Zr₀.₅O₂ in hafnia's polar orthorhombic form, with Hf and Zr in alternate (001) planes", "formula": "HfZrO4", "defect": "C on a site of O", "symbol": "C_O", "charge": "+3", "space_group_of_the_host": "Pc", "series": ["Local modes of an atom on a site of O in Hf₀.₅Zr₀.₅O₂ in hafnia's polar orthorhombic form, with Hf and Zr in alternate (001) planes", "Local modes of C_O in Hf₀.₅Zr₀.₅O₂ in hafnia's polar orthorhombic form, with Hf and Zr in alternate (001) planes, by charge", "Local modes of C_O(+3) across hosts"], "method": "Every value is calculated by DFT, and not measured, in the plane-wave PAW program VASP 6.6.1, and is in the meta-GGA r²SCAN unless it's under another method's name. The cell has 96 sites, on the lattice of r²SCAN in our DFT code, with one mean-value k-point, a cutoff of 500 eV and the PAW files C_GW_new, Hf_sv_GW, O_GW_new and Zr_sv_GW. Its charge has a uniform background, and its forces no correction for that. Each run began with a rough one in PBEsol, from neutral atoms, whose mismatch in charge can set off a BRMIX warning there. The form and spin that it starts from were the lowest at this charge in HSE06, in a search of many sites, shapes and spins in our DFT code, on an earlier build, in which this charge is stable for some Fermi levels. That leaves out states whose carrier spreads into the host's bands. Such a search misses a lower form in about 4% of cases. r²SCAN relaxed that start, and moved the light atom (C#1) by ±0.02 Å along three axes. The other force constants began as the perfect supercell's in r²SCAN, with guessed springs for new bonds. Those that a local mode needs were then calculated, by further moves along it, until at least 95% of it lay along calculated moves. That analysis is by our own code. To compare methods, the screened hybrid HSE06 and the GGAs PBEsol and RPBE were each set to relax the defect in that cell, and to move it there along the highest of those modes, up to three (only the highest of a degenerate set), allowing for a small change in their shape. All keep that one lattice. Each method's own would change its values. There is no dispersion term, spin–orbit coupling, temperature or zero-point expansion of the lattice.", "lab_check": "For modes of heavier atoms, r²SCAN passed a check against 45 measured lines in semiconductors, with none in an oxide. It found no mode for one. Its harmonic values of the rest were 2.0% off on average and 9% at worst, and its changes between defects in one host were 8% off, with the right sign in 269 of the 270 that were over 3%. HSE06 was about 2% off, and PBEsol and RPBE 3 to 4% too low. Over both H and heavier atoms, 45 isotope shifts were 4.6% off. Most of the measured lines were read in abstracts, reviews and tables, and no mode in a gap of the host's bands was among them.", "known_error": "In 95 defects in oxides, nitrides and other crystals with wide gaps, a cell of about twice this size changed local modes by 0.5% on average and 2.6% at most, but for one that relaxed otherwise. A 2×2×2 k-mesh changed those of about 120 defects by 0.2% on average and 3% at most. Harder PAW files at 950 eV changed 115 defects' modes by 0.5% on average and 7% at most. Moving every atom changed three defects' by at most 0.2%. A mode near a band's edge can count as local in one cell and not in another, and one can be missed if it's weakly localised, above all in a gap, or if it lies mostly on a displaced neighbour. Under 1,000 cm⁻¹ HSE06's values, which come from its forces, are now and then rough. ", "definitions": "A local mode here lies outside the perfect crystal's phonon bands (over 1% above their top, or in a gap and 2.5% clear of them), and has at least 30% of its kinetic energy on the light atoms and their neighbours. The defect's other atoms may have modes of their own, which are given apart, and only where they were calculated and lie over 2% above the bands. The point group is that of the atoms within about 3 Å of the defect, to 0.05 Å. Modes that it makes degenerate are given as one, at their mean, since the cell's shape and its k-points can split them, and can lower the point group too. Wavenumbers are harmonic unless they're called anharmonic, and are for each element's commonest isotope. Whether a mode shows in infrared absorption or Raman scattering isn't calculated. A light atom's force constants and own wavenumbers are with every other atom held, along its three principal axes, and aren't lines of a spectrum. Its quartiles are those of the wavenumbers among which its kinetic energy along that axis is shared once all atoms move. Inside the host's bands these are rough, since they rest mostly on the perfect crystal's force constants, and are no sharp lines. A small v is a vacancy.", "notes": ["In the search this charge was stable over less than 0.15 eV of Fermi levels in HSE06, so it may not occur in equilibrium."], "structure_in_r²SCAN": {"shape": "One C lies between the sites, with 2 O at 1.39 to 1.40 Å, 1 Hf at 2.26 Å and 2 Zr at 2.33 to 2.75 Å. A 4-fold site of O is empty, 1.56 Å from the C. Of the host's other atoms, these have drawn together: Zr–O from 3.23 to 2.64 Å.", "point_group": "C1", "atoms_Å": {"C#1": "0.000 0.000 0.000", "O#2": "-0.871 1.079 0.121", "O#3": "1.298 0.456 0.233", "Hf#4": "1.220 -0.523 -1.829", "Zr#5": "-1.976 -0.553 1.094", "Zr#6": "0.845 2.404 1.043"}, "largest_force_left_eV/Å": 0.006}, "electrons_in_r²SCAN": {"net_spin_μB": 1, "moments_in_the_atoms'_spheres_μB": {"C#1": 0.37, "O#2": 0.06, "O#3": 0.06, "Hf#4": 0.1, "Zr#5": 0.06}, "least_gap_within_one_spin_at_the_k_point_eV": 2.69, "energies_of_other_net_spins_above_it_unrelaxed_eV": {"3 μB": 4.36}}, "top_of_the_host's_phonon_bands_in_r²SCAN": "784 cm⁻¹, from the force constants of a perfect cell of 144 sites. Those lack the long-range field of the longest longitudinal optical waves, which may lie higher, or in a gap. Without that field a gap among the optical bands can also close, and a mode in it then isn't listed.", "local_modes": [{"r²SCAN_wavenumber_cm⁻¹": 1052, "degeneracy": 1, "lies": "34% above the host's phonon bands", "shares_of_its_kinetic_energy": {"C#1": 0.6, "O#2": 0.22, "O#3": 0.17}, "moves_for_a_longest_of_1": {"C#1": "-0.22 -0.95 -0.24", "O#2": "-0.20 0.48 0.02", "O#3": "0.34 0.28 0.12"}, "changes_of_bonds_with_those_moves": {"C#1–O#2": 1.12, "C#1–O#3": 0.98, "C#1–Hf#4": -0.3, "C#1–Zr#5": -0.31, "C#1–Zr#6": 1.0}, "isotopes_in_r²SCAN": [{"change": "¹³C in place of ¹²C at C#1", "wavenumber_cm⁻¹": 1027, "shift_cm⁻¹": -24.6}], "by_method_cm⁻¹": {"r²SCAN": 1052, "HSE06": 1101, "PBEsol": 1042, "RPBE": 1024}, "methods'_range_as_%_of_their_mean": 7.2}, {"r²SCAN_wavenumber_cm⁻¹": 990, "degeneracy": 1, "lies": "26% above the host's phonon bands", "motion": "C#1 moves to and fro between O#2 and O#3, lengthening one distance as it shortens the other: an asymmetric stretch.", "shares_of_its_kinetic_energy": {"C#1": 0.66, "O#3": 0.17, "O#2": 0.14}, "moves_for_a_longest_of_1": {"C#1": "-0.98 0.18 0.09", "O#2": "0.23 -0.33 0.02", "O#3": "0.40 0.14 0.11"}, "changes_of_bonds_with_those_moves": {"C#1–O#2": -1.16, "C#1–O#3": 1.28, "C#1–Hf#4": 0.65, "C#1–Zr#5": -0.86, "C#1–Zr#6": 0.11}, "isotopes_in_r²SCAN": [{"change": "¹³C in place of ¹²C at C#1", "wavenumber_cm⁻¹": 964, "shift_cm⁻¹": -25.5}], "by_method_cm⁻¹": {"r²SCAN": 990, "HSE06": 1053, "PBEsol": 1011, "RPBE": 977}, "methods'_range_as_%_of_their_mean": 7.5}], "light_atoms_in_r²SCAN": [{"atom": "C#1", "neighbours_Å": {"O#2": 1.392, "O#3": 1.396, "Hf#4": 2.26, "Zr#5": 2.325, "Zr#6": 2.753}, "principal_axes": [{"axis": "0.41 0.88 0.22", "force_constant_eV/Å²": 33.2, "own_wavenumber_cm⁻¹": 867, "quartiles_cm⁻¹": [480, 1050, 1050]}, {"axis": "-0.91 0.37 0.20", "force_constant_eV/Å²": 30.2, "own_wavenumber_cm⁻¹": 828, "quartiles_cm⁻¹": [380, 990, 990]}, {"axis": "-0.09 0.28 -0.96", "force_constant_eV/Å²": 10.5, "own_wavenumber_cm⁻¹": 488, "quartiles_cm⁻¹": [430, 500, 540]}]}], "bonds_by_method_Å": {"mean from C#1 to O#2 and O#3": {"r²SCAN": 1.394, "HSE06": 1.381, "PBEsol": 1.388, "RPBE": 1.4}}, "host_crystal": {"primitive_cell_Å": ["0.0000 5.0511 0.0000", "-0.0077 0.0000 5.0781", "5.2654 0.0000 -0.0080"], "supercell_matrices": {"96 sites": [[0, 0, 2], [1, 2, 0], [-2, 0, 1]]}}, "run_times": ["r²SCAN relaxation, force constants and local modes, in VASP, in the small cell (96 atoms): 6,208 s on 16 vCPUs (AMD EPYC).", "HSE06 relaxation and displacements, in VASP, in the small cell (96 atoms): 17,649 s on 32 vCPUs (Intel Xeon).", "PBEsol relaxation and displacements, in VASP, in the small cell (96 atoms): 2,571 s on 16 vCPUs (Intel Xeon).", "RPBE relaxation and displacements, in VASP, in the small cell (96 atoms): 3,665 s on 16 vCPUs (AMD EPYC).", "r²SCAN single point at another spin, in VASP, in the small cell (96 atoms): 820 s on 16 vCPUs (AMD EPYC)."]}